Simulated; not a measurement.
{"formula": "Fr2ReBr6", "space_group": "Fm-3m", "property": "magnetic ground state among collinear orders", "method": {"name": "r²SCAN+rVV10", "program": "dft", "known_error": "On insulators without a U in our tests, it told rightly whether a magnet has a net moment or is an antiferromagnet in 124 of 135, missed measured ordered moments by 0.4 μB on average, and gave an order to 9 of 22 that really have none."}, "notes": ["The moments are spins alone, and a site's is that within a sphere whose radius is about 0.4 of its atom's shortest bond. That holds only a third to three quarters of a 4d or 5d ion's spin.", "The values with spin–orbit coupling rest on a further run, with no atom moved and the spins started along c. All the others leave it out.", "Nearly all the compounds of Fr from which the hull is built are copies of like elements' compounds, so a missing competing phase is likelier than usual.", "Without a U, the gap in r²SCAN+rVV10 of a compound with moments on an open d shell can be several times too narrow.", "The magnetic orders were compared without spin–orbit coupling, which is strong on Re, and can change which is lowest."], "caution": "Some of these results are doubtful; see the notes after them.", "structure": {"cell": {"a": 10.766}, "sites": [["Fr", "8c", 0.25, 0.25, 0.25], ["Re", "4a", 0, 0, 0], ["Br", "24e", 0.2346, 0, 0]], "relaxed_in": "r²SCAN+rVV10", "starting_structure": "a guess, made by putting other elements into another crystal's structure, with its cell estimated from like compounds, by learned potentials and a fit to DFT's volumes"}, "values": {"magnetic_order": "antiferromagnetic", "kind_of_order_is_decided_in_this_method": true, "net_moment_μB_per_formula_unit": 0.0, "site_moments_μB": {"Re": [1.98, -1.98], "Br": [0.04, -0.04]}, "with_spin_orbit": {"sizes_of_spin_moments_μB": {"Re": 1.93}}, "without_it_on_the_same_k_points": {"sizes_of_spin_moments_μB": {"Re": 1.98}}, "list_of_orders": [{"order": "the ground state's order (spins opposed in 2/3 of the Re–Re pairs at 7.61 Å)", "energy_meV_per_magnetic_atom": -9.2}, {"order": "spins opposed in half of the Re–Re pairs at 7.61 Å", "energy_meV_per_magnetic_atom": -7.0}, {"order": "parallel spins", "energy_meV_per_magnetic_atom": 0}, {"order": "no moments", "energy_meV_per_magnetic_atom": 1394}]}, "ground_state": {"method": "r²SCAN+rVV10", "program": "dft", "energy_above_hull_meV_per_atom": 0}, "notes_on_the_results": {"notes": ["By their coarse meshes of k-points, the list's energies can be several meV off.", "Spins are opposed in 2/3 of the Re–Re pairs at 7.61 Å and in none at 10.77 Å. The spins form alternating (100) layers, 5.4 Å apart. With its spins parallel, the net moment is 3.00 μB per formula unit, which counts the spin outside the spheres too.", "This is the lowest state found from four collinear starts. The list's distances and energies, per Re, are from rougher runs with fewer k-points, on the structure relaxed from parallel spins. With the full k-points, and relaxed only where that promised a gain, this state lies 9.2 meV per Re below parallel spins. Relaxing this order promised next to no gain, so its structure is the one to which the parallel start relaxed. In the list, the state at +1394 is a metal."]}}